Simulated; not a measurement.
{"title": "Diffusion of Ti through RhSi, as an interstitial", "series": ["Guests in RhSi, between the sites", "Ti in silicides, between the sites"], "method": "Plane-wave PAW DFT in our DFT code, in a neutral periodic cell of the ideal crystal, of fixed size, at 0 K, with no zero-point energy or spin–orbit coupling. The learned potential PET-OMat-S 1.0 proposed starting structures, and gives none of the values. r²SCAN relaxed them with quicker settings: a 2×2×2 k-mesh, a smearing of 0.2 eV, coarser grids, larger cores for a host's late metals, and plane waves that fade out around 390 eV. r²SCAN's energies are single points at those structures, on a 6×6×5 mesh (interpolated from a coarser one) with that cutoff at 450 eV and a search for lower electronic and magnetic states, and are extrapolated from a smearing of 0.1 eV to none. PBEsol, RPBE and optB86b-vdW gave single points on the coarse mesh, with spin only where r²SCAN has moments and with those structures stretched to each one's own lattice, and take r²SCAN's correction for the mesh.", "search": "The potential found 27 forms and tried 85 paths between them. r²SCAN then made 33 relaxations, screened the saddles that could matter by single points, and made 23 climbing-image elastic bands, from bent starts. No saddle's vibrations were calculated. The search lets the guest push out a host atom that stays near, but adds no other defect to the ideal crystal. This is diffusion through the perfect lattice, while in a real film grain boundaries are often much faster.", "definitions": "The migration barrier is the highest saddle of the lowest path found on which the guest can travel without end, over the defect's lowest form. The highest saddle over the guest's own element is the solution energy plus the barrier. The guest comes from hexagonal close-packed Ti. A relaxation volume is by how much the defect would swell the crystal at a fixed shape (which the bulk modulus also assumes), and directions are on the conventional cell's three axes.", "known_errors": "Interstitials' barriers in compounds haven't been checked against measurements. In tests, a final mesh 1.6 times as dense moved 9 barriers by 0.01 eV on average (0.4% of their size, and 0.03 eV at most), and 21 vacancies' formation energies by 0.03 eV on average (1.4% of their size, and 0.13 eV at most). Cells of twice the size moved 14 barriers by 0.09 eV on average (3.0% of their size, and 0.39 eV at most), and 12 vacancies' formation energies by 0.07 eV on average (2.3% of their size, and 0.29 eV at most). VASP in our DFT code's place moved 7 barriers by 0.01 eV on average (0.3% of their size, and 0.02 eV at most), and 4 vacancies' formation energies by 0.01 eV on average (0.3% of their size, and 0.02 eV at most). The search can miss a lower path or form. Of 53 routes that a test searched again, twice as hard and with other potentials, 4 ended with a saddle or a resting form over 0.1 eV lower, and 2 with one that much higher, by up to 23% of the barrier. ", "host": {"name": "RhSi", "structure": "MnP type", "space_group": "Pnma (62)", "r²SCAN lattice constants, Å": [5.545, 3.092, 6.376], "r²SCAN bulk modulus, GPa": 218, "supercell": "96 sites, at least 11.26 Å from their images", "formation energy, eV per atom": {"r²SCAN": -0.85, "PBEsol": -0.88, "RPBE": -0.79, "optB86b-vdW": -0.78}, "r²SCAN mean Bader charges, e": {"Rh": -0.81, "Si": 0.81}, "r²SCAN chemical potentials, in eV from the pure elements'": {"Rh-rich": {"Rh": 0.0, "Si": -1.69}, "Si-rich": {"Rh": -1.69, "Si": 0.0}}}, "values": {"migration barrier, eV": {"r²SCAN": 0.58, "PBEsol": 0.39, "RPBE": 0.4, "optB86b-vdW": 0.37}, "solution energy, eV": {"r²SCAN": 2.47, "PBEsol": 2.85, "RPBE": 2.46, "optB86b-vdW": 2.52}, "highest saddle over the guest's own element, eV": {"r²SCAN": 3.05, "PBEsol": 3.25, "RPBE": 2.86, "optB86b-vdW": 2.89}, "directions": "That barrier is for travel along [0 1 0] or any equivalent.", "migration barrier within the (1 0 0) plane or any equivalent, eV": {"r²SCAN": 0.96, "PBEsol": 0.86, "RPBE": 0.78, "optB86b-vdW": 0.74}, "migration barrier in all three dimensions, eV": {"r²SCAN": 1.34, "PBEsol": 1.18, "RPBE": 1.12, "optB86b-vdW": 1.12}, "agreement": "r²SCAN, PBEsol, RPBE and optB86b-vdW put the migration barrier from 0.37 to 0.58 eV, a spread of 36% of r²SCAN's value."}, "rates": {"about": "Each is log₁₀ of a rate in s⁻¹, as ν exp(−E/kT) with that functional's energy. ν is 4.8 THz, the frequency in a sine-shaped well of the limiting hop's r²SCAN height, length and mass. That leaves out the entropy and the number of equivalent hops, which can add two or more decades, and an error of 0.1 eV is 0.75 decades at 400 °C.", "one interstitial's passages over the highest saddle": {"100 °C": {"r²SCAN": 4.9, "PBEsol": 7.4, "RPBE": 7.3, "optB86b-vdW": 7.7}, "400 °C": {"r²SCAN": 8.4, "PBEsol": 9.7, "RPBE": 9.7, "optB86b-vdW": 9.9}, "800 °C": {"r²SCAN": 10.0, "PBEsol": 10.8, "RPBE": 10.8, "optB86b-vdW": 11.0}}}, "the lowest form, in r²SCAN": {"form": "The guest lies off the sites, 1.13 Å from the nearest. Empty or shared site: Si (1.1 Å from the guest). An atom of Si (2.5 Å from the guest) lies off the sites, 2.3 Å from an atom of Rh.", "guest's nearest atoms' distances, Å": {"Rh": [2.27, 2.35, 2.43, 2.56], "Si": [2.52, 2.7, 2.78, 2.92]}, "guest's Bader charge, e": 1.49, "guest's Bader volume, Å³": 8.9, "guest's moment, μB": 0.0, "relaxation volume, Å³": 19.8, "atoms around the guest (x y z from it, Å)": "Rh 1.21 -1.86 -0.46; Rh 1.12 2.03 -0.35; Rh -1.70 -1.73 0.20; Si -0.11 1.48 2.04; Rh -1.70 1.89 0.25; Si -0.67 -1.53 -2.12; Si -0.67 1.73 -2.07; Si -2.66 0.09 -1.21; Rh 1.06 0.12 -2.84; Si 2.80 0.08 -1.23; Si 2.10 -1.50 1.79; Rh -1.69 0.00 2.79; Si 0.07 -3.12 1.16; Si 2.27 1.60 1.87"}, "the highest saddle, in r²SCAN": {"on a hop in which": "an atom of Si moves 1.54 Å", "that atom's nearest atoms' distances, Å": {"Rh": [2.18, 2.25, 2.34, 2.56], "Ti": [2.38]}, "guest's nearest atoms' distances, Å": {"Rh": [2.29, 2.44, 2.47, 2.5, 2.69], "Si": [2.38, 2.44, 2.45, 2.58]}, "guest's Bader charge, e": 1.32, "guest's Bader volume, Å³": 8.3, "guest's moment, μB": 0.0, "relaxation volume, Å³": 23.0, "atoms around the guest (x y z from it, Å)": "Rh 1.39 -1.60 -0.87; Si -0.51 -1.37 1.88; Rh -1.50 -1.40 -1.32; Si 0.35 0.32 -2.40; Si -0.50 2.16 1.04; Rh 1.33 0.40 2.05; Rh 1.31 2.01 -0.70; Si -2.56 0.26 0.26; Rh -1.45 1.88 -1.26; Rh -1.46 0.56 2.55; Si 3.00 0.30 0.23"}, "path": {"about": "Energies here are r²SCAN's with the quicker settings, over form A, which is the lowest with the final ones. These hops can be repeated without end, and each round advances the guest by 3.09 Å along [0 1 0] on average.", "forms": {"A": {"energy, eV": 0.0, "form": "The guest lies off the sites, 1.13 Å from the nearest. Empty or shared site: Si (1.1 Å from the guest). An atom of Si (2.5 Å from the guest) lies off the sites, 2.3 Å from an atom of Rh."}, "B": {"energy, eV": 0.23, "form": "The guest lies off the sites, 1.24 Å from the nearest. Empty or shared site: Si (1.2 Å from the guest). An atom of Si (2.6 Å from the guest) lies off the sites, 2.23 Å from an atom of Rh."}, "C": {"energy, eV": 0.44, "form": "The guest is on a site of Si, 0.27 Å from its centre. An atom of Si (2.5 Å from the guest) lies off the sites, 2.27 Å from an atom of Si."}, "D": {"energy, eV": 0.41, "form": "The guest lies off the sites, 1.94 Å from the nearest."}}, "hops": [{"from": "B", "to": "C", "in which": "the guest moves 1.13 Å", "top, eV": 0.48}, {"from": "C", "to": "B", "in which": "the guest moves 1.13 Å", "top, eV": 0.48}, {"from": "B", "to": "D", "in which": "an atom of Si moves 1.54 Å", "top, eV": 0.56}, {"from": "D", "to": "B", "in which": "an atom of Si moves 1.54 Å", "top, eV": 0.56}]}, "run_times": ["r²SCAN relaxation of the perfect supercell, in our DFT code (96 atoms): 36 s on 16 vCPUs (AMD EPYC).", "r²SCAN single points at the full cutoff, on the fine mesh with a search for lower electronic states, and on the coarse mesh, in our DFT code, 7 runs (96 to 97 atoms): 28 to 65 s each on one H100.", "single points in PBEsol, RPBE, optB86b-vdW, in our DFT code, 2 runs (96 to 97 atoms): 8 to 29 s each on one H100.", "relaxations of a reference crystal or molecule in each functional, in our DFT code, 8 runs (1 to 8 atoms): 6 to 69 s each on 8 vCPUs (AMD EPYC).", "a search for forms and paths with the learned potential PET-OMat-S 1.0, which only proposes structures (97 atoms): 609 s on 8 vCPUs (Intel Xeon).", "a stretch of the search for the lowest path, which is many r²SCAN relaxations and elastic bands, in our DFT code (97 atoms): 697 s on one H100."]}